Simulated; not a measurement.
{"series": "Pairs of As on a site of Si with a defect on a site of Si in 4H-SiC, at the charge +1", "what_changes": "the partner", "about": "These values are gathered from the members' own records, and the series may have further members that aren't given here. A pair of members is compared in the methods that have both. The methods disagree on it if two put it in opposite orders, each by more than any stated margin, and it's otherwise too close to tell if one is within that margin. Signs are counted likewise. A percentage is null where the mean size is within the margin. Agreement between methods doesn't show that they're right.", "quantities": [{"quantity": "the relaxation volume with the Fermi level tied to the conduction band's edge, in Å³", "methods_and_checks": ["Plane-wave PAW DFT, from supercells' stresses, with each method on its own lattice. Against measurements, and as a share of their mean size, HSE06 missed the volumes of 12 dopants in Si, Ge, GaAs and diamond by 20% on average, the pressure shifts of 16 levels in Si, Ge, GaAs and InP by 19%, and the traceless dipoles of 6 defects in Si and diamond by 26%, with every clear sign right. Most of those levels' shifts are largely the band's own. No other host was checked, and so no oxide or nitride."], "members": [{"member": "Mg on a site of Si", "HSE06": 9.7, "DD-r²SCAN": 9.7, "r²SCAN": 9.8}, {"member": "Sc on a site of Si", "HSE06": 11.3, "DD-r²SCAN": 11.5, "r²SCAN": 11.6}, {"member": "Ti on a site of Si", "note": "In the search this pair lay above its separated parts at every Fermi level, so it isn't bound, and would last only while they can't move.", "HSE06": 7.4, "DD-r²SCAN": 7.6, "r²SCAN": 7.8}, {"member": "vanadium on a site of Si", "HSE06": 5.9, "DD-r²SCAN": 6.1, "r²SCAN": 6.3}], "agreement": {"margin": 0.7, "all methods": {"on_each_member's_sign": {"agree": 4, "disagree": 0}, "on_each_pair's_order": {"agree": 6, "disagree": 0}}, "DD-r²SCAN against HSE06": {"on_each_member's_sign": {"agree": 4, "disagree": 0}, "on_each_pair's_order": {"agree": 6, "disagree": 0}, "mean_difference": 0.15, "mean_absolute_difference_as_percent_of_the_mean_size": 1.7, "mean_absolute_difference_in_changes_between_members_as_percent_of_their_mean_size": 3.2}, "r²SCAN against HSE06": {"on_each_member's_sign": {"agree": 4, "disagree": 0}, "on_each_pair's_order": {"agree": 6, "disagree": 0}, "mean_difference": 0.3, "mean_absolute_difference_as_percent_of_the_mean_size": 3.5, "mean_absolute_difference_in_changes_between_members_as_percent_of_their_mean_size": 5.4}}}]}